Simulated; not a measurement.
{"series": "Ordered monolayers: R = octadecyl; bare rutile SnO₂(110); 4.66 molecules per nm²", "what_changes": "the head", "about": "These values are gathered from the members' own records, and the series may have further members that aren't given here. A pair of members is compared in the methods that have both. The methods disagree on it if two put it in opposite orders, each by more than any stated margin, and it's otherwise too close to tell if one is within that margin. Signs are counted likewise. A percentage is null where the mean size is within the margin. Agreement between methods doesn't show that they're right.", "quantities": [{"quantity": "the energy of the equation, per molecule, in eV", "methods_and_checks": ["Plane-wave PAW DFT in VASP 6.6.1, at 0 K with no vibrations. rev-vdW-DF2 relaxed the structures, and r²SCAN+rVV10, optB88-vdW and BEEF-vdW are single points on those. These calculations missed our marks against measured monolayers, as their changes of work function are off by 69 to 87%, mostly too negative, and their energies are unchecked. A second, harder search of 55 random layers found a packing over 0.1 eV lower for 3 of them, by up to 0.3 eV (16%). It moved their changes of work function, which depend strongly on the packing, by about 0.14 eV (12%) on average, and by up to 1.6 eV."], "members": [{"member": "R–COOH → RCOO* + H*", "note": "Not every molecule has a bond to the face, going by distances. Protons moved as it relaxed. In each cell the molecules have given 1 to the face, where by the equation they give 2. The values are of the relaxed structure.", "rev-vdW-DF2": -3.29, "r²SCAN+rVV10": -3.56, "optB88-vdW": -4.03, "BEEF-vdW": -2.61}, {"member": "R–NH₂ → RNH₂*", "note": "Not every molecule has a bond to the face, going by distances.", "rev-vdW-DF2": -2.74, "r²SCAN+rVV10": -2.89, "optB88-vdW": -3.44, "BEEF-vdW": -2.08}, {"member": "R–OH → RO* + H*", "note": "Protons moved as it relaxed. In each cell the molecules have given 1 to the face, where by the equation they give 2. The values are of the relaxed structure.", "rev-vdW-DF2": -2.84, "r²SCAN+rVV10": -3.08, "optB88-vdW": -3.53, "BEEF-vdW": -2.09}, {"member": "R–PO(OH)₂ → RPO₃H* + H*", "note": "Not every molecule has a bond to the face, going by distances. Protons moved as it relaxed. In each cell the molecules have given 1 to the face, where by the equation they give 2. The values are of the relaxed structure.", "rev-vdW-DF2": -3.99, "r²SCAN+rVV10": -4.35, "optB88-vdW": -4.76, "BEEF-vdW": -3.07}, {"member": "R–SH → RS* + H*", "note": "The layer closes the slab's gap, so electrons pass between the molecules and the slab. These functionals' gaps are too small, so the change of work function may be far off: for a thiol on SnO₂ that transfer made about 1 eV (40%) of it.", "rev-vdW-DF2": -2.68, "r²SCAN+rVV10": -2.89, "optB88-vdW": -3.35, "BEEF-vdW": -1.82}, {"member": "R–SO₃H → RSO₃* + H*", "note": "Not every molecule has a bond to the face, going by distances.", "rev-vdW-DF2": -3.54, "r²SCAN+rVV10": -3.87, "optB88-vdW": -4.3, "BEEF-vdW": -2.78}], "agreement": {"margin": 0.1, "all methods": {"on_each_member's_sign": {"agree": 6, "disagree": 0}, "on_each_pair's_order": {"agree": 13, "disagree": 0, "too_close_to_tell": 2}}, "r²SCAN+rVV10 against rev-vdW-DF2": {"on_each_member's_sign": {"agree": 6, "disagree": 0}, "on_each_pair's_order": {"agree": 13, "disagree": 0, "too_close_to_tell": 2}, "mean_difference": -0.26, "mean_absolute_difference_as_percent_of_the_mean_size": 8.2, "mean_absolute_difference_in_changes_between_members_as_percent_of_their_mean_size": 15.3}, "optB88-vdW against rev-vdW-DF2": {"on_each_member's_sign": {"agree": 6, "disagree": 0}, "on_each_pair's_order": {"agree": 13, "disagree": 0, "too_close_to_tell": 2}, "mean_difference": -0.722, "mean_absolute_difference_as_percent_of_the_mean_size": 22.7, "mean_absolute_difference_in_changes_between_members_as_percent_of_their_mean_size": 8.0}, "BEEF-vdW against rev-vdW-DF2": {"on_each_member's_sign": {"agree": 6, "disagree": 0}, "on_each_pair's_order": {"agree": 13, "disagree": 0, "too_close_to_tell": 2}, "mean_difference": 0.772, "mean_absolute_difference_as_percent_of_the_mean_size": 24.3, "mean_absolute_difference_in_changes_between_members_as_percent_of_their_mean_size": 19.7}}}, {"quantity": "the change of work function, in eV", "methods_and_checks": ["Plane-wave PAW DFT in VASP 6.6.1, at 0 K with no vibrations. rev-vdW-DF2 relaxed the structures, and r²SCAN+rVV10, optB88-vdW and BEEF-vdW are single points on those. These calculations missed our marks against measured monolayers, as their changes of work function are off by 69 to 87%, mostly too negative, and their energies are unchecked. A second, harder search of 55 random layers found a packing over 0.1 eV lower for 3 of them, by up to 0.3 eV (16%). It moved their changes of work function, which depend strongly on the packing, by about 0.14 eV (12%) on average, and by up to 1.6 eV."], "members": [{"member": "R–COOH → RCOO* + H*", "note": "Not every molecule has a bond to the face, going by distances. Protons moved as it relaxed. In each cell the molecules have given 1 to the face, where by the equation they give 2. The values are of the relaxed structure.", "rev-vdW-DF2": -2.09, "r²SCAN+rVV10": -2.16, "optB88-vdW": -2.08, "BEEF-vdW": -2.02}, {"member": "R–NH₂ → RNH₂*", "note": "Not every molecule has a bond to the face, going by distances.", "rev-vdW-DF2": -2.32, "r²SCAN+rVV10": -2.37, "optB88-vdW": -2.32, "BEEF-vdW": -2.3}, {"member": "R–OH → RO* + H*", "note": "Protons moved as it relaxed. In each cell the molecules have given 1 to the face, where by the equation they give 2. The values are of the relaxed structure.", "rev-vdW-DF2": -2.17, "r²SCAN+rVV10": -2.22, "optB88-vdW": -2.17, "BEEF-vdW": -2.12}, {"member": "R–PO(OH)₂ → RPO₃H* + H*", "note": "Not every molecule has a bond to the face, going by distances. Protons moved as it relaxed. In each cell the molecules have given 1 to the face, where by the equation they give 2. The values are of the relaxed structure.", "rev-vdW-DF2": -2.1, "r²SCAN+rVV10": -2.14, "optB88-vdW": -2.1, "BEEF-vdW": -2.03}, {"member": "R–SH → RS* + H*", "note": "The layer closes the slab's gap, so electrons pass between the molecules and the slab. These functionals' gaps are too small, so the change of work function may be far off: for a thiol on SnO₂ that transfer made about 1 eV (40%) of it.", "rev-vdW-DF2": -2.4, "r²SCAN+rVV10": -2.4, "optB88-vdW": -2.4, "BEEF-vdW": -2.3}, {"member": "R–SO₃H → RSO₃* + H*", "note": "Not every molecule has a bond to the face, going by distances.", "rev-vdW-DF2": -1.26, "r²SCAN+rVV10": -1.25, "optB88-vdW": -1.25, "BEEF-vdW": -1.14}], "agreement": {"margin": 0.3, "all methods": {"on_each_member's_sign": {"agree": 6, "disagree": 0}, "on_each_pair's_order": {"agree": 5, "disagree": 0, "too_close_to_tell": 10}}, "r²SCAN+rVV10 against rev-vdW-DF2": {"on_each_member's_sign": {"agree": 6, "disagree": 0}, "on_each_pair's_order": {"agree": 5, "disagree": 0, "too_close_to_tell": 10}, "mean_difference": -0.0333, "mean_absolute_difference_as_percent_of_the_mean_size": 1.8, "mean_absolute_difference_in_changes_between_members_as_percent_of_their_mean_size": 8.7}, "optB88-vdW against rev-vdW-DF2": {"on_each_member's_sign": {"agree": 6, "disagree": 0}, "on_each_pair's_order": {"agree": 6, "disagree": 0, "too_close_to_tell": 9}, "mean_difference": 0.00333, "mean_absolute_difference_as_percent_of_the_mean_size": 0.2, "mean_absolute_difference_in_changes_between_members_as_percent_of_their_mean_size": 1.2}, "BEEF-vdW against rev-vdW-DF2": {"on_each_member's_sign": {"agree": 6, "disagree": 0}, "on_each_pair's_order": {"agree": 5, "disagree": 0, "too_close_to_tell": 10}, "mean_difference": 0.0717, "mean_absolute_difference_as_percent_of_the_mean_size": 3.5, "mean_absolute_difference_in_changes_between_members_as_percent_of_their_mean_size": 10.1}}}]}